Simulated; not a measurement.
{"material": "P-4m2 InGaSb₂(001) [zincblende (100)] on P-43n Ag₃PO₄(100)", "family": "junctions of semiconductors and insulators", "design": {"substrate": "Ag3PO4", "film": "InGaSb2", "fit": 1}, "method": "One abrupt interface between two stoichiometric slabs in vacuum, at 0 K, with the film strained to the substrate. Indices are on the axes of each space group's standard setting. Each crystal was relaxed beforehand in r²SCAN+rVV10 in VASP. The learned potential PET-MAD ranked its faces and endings, and with D3 chose the arrangement, and but for magnetic metals and some other magnets set the film's thinning and inner displacements and each slab's far face, which DFT holds as they are. r²SCAN+rVV10 in our DFT code (PAW, 480 eV, dipole correction) relaxed up to 6 Å on each side of the interface, and the same atoms of each slab alone, for up to three pairs of endings. The values are those of the pair with the highest work of separation less the cost of its two cuts, which is the potential's less what the bare slabs gain in DFT. A further search with PET-MAD and D3 then tried InGaSb₂(001) with endings that keep alternate atoms of a plane, as on a chessboard. Its best pair of endings was relaxed in the same way, with its next if that was within 0.5 J/m², unless the potential put them over 1.5 J/m² behind the first search's best. They're ranked against single points of the first search's leading pair on that build, whose relaxed bare substrate they use where they share it. In that ranking the cuts' costs are from the bare slabs' DFT energies. Any lead of under 0.4 J/m² then counts as a tie, as does one against a further pair that rests on the cost of a slab whose two faces are unlike. Band edges are those of the unstrained bulk crystals in HSE06, plus any spin–orbit shift, lined up by the atoms' potentials in each slab's middle, and followed to the interface along any field there. The spin–orbit shifts of InGaSb₂ are HSE06's own, on that build. They're how far the whole zone's edges move, against the mean potential, when the coupling is turned on. The spin–orbit shifts of Ag₃PO₄ are from r²SCAN in VASP.", "check_against_measurements": {"summary": "The valence offsets were compared with published measurements on 103 pairs, whatever face was measured, and the conduction offsets on 40, many of them derived from measured gaps. They were 0.91 and 0.93 eV off (root mean square). Half of the valence offsets were within 0.38 eV, but 19 missed by over 1 eV, and the worst by 3.9 eV. Sorted afterwards, those with a face that is said to be made neutral by a partly filled plane, or with a warning of a field, did no better than predicting no change, and those with a gap of over 6 eV were about 1.2 eV off. The work and the dipole are unchecked. About a fifth of the library was added after this comparison: most of its magnets, ordered alloys and semimetals, every crystal of over 24 atoms, and those with Pr, Nd or a noble gas.", "properties": {"valence offset": {"bar": "missed, with a mean error in a change of 0.92 eV, against a bar of 0.35 and 1.76 for predicting no change", "least_change_taken_as_resolved": "0.95 eV"}, "conduction offset": {"bar": "missed, with a mean error in a change of 0.70 eV, against a bar of 0.35 and 1.42 for predicting no change", "least_change_taken_as_resolved": "0.95 eV"}}}, "warnings": ["Under this face, InGaSb₂'s ordered cell has planes with unlike shares of In and Ga, where a random alloy's are alike. So its bare levels and the values belong to this ordering and ending, and needn't be the alloy's.", "InGaSb₂ is a small ordered cell, which stands for a crystal whose mixed atoms are usually disordered. Its gap and band edges may differ from a random one's by a few tenths of an eV.", "Nothing tests how far the two crystals would react in time, or whether this interface could be grown. Other faces, endings or oxygen contents can give very different values."], "caution": "Some of these results are doubtful; see the notes after them.", "substrate": {"formula": "Ag3PO4", "space_group": "P-43n", "lattice_lengths_A": [5.982, 5.982, 5.982], "face": "(100)", "cells_in_the_ending": 2, "outer_planes_before_relaxing": "Ag, O₄ at 0.6 Å, Ag₄P₂ at 1.5 Å, O₄ at 2.4 Å", "on_the_relaxed_bare_face": "each element's outermost atom lies at a depth of 0.0 Å for Ag, 0.1 Å for O and 1.0 Å for P", "hse06_gap_eV": 1.77, "r2scan_rvv10_gap_without_spin_orbit_coupling_eV": 0.56, "spin_orbit_coupling_included": true, "bare_ionisation_energy_eV": null, "bare_electron_affinity_eV": null}, "film": {"formula": "InGaSb2", "space_group": "P-4m2", "lattice_lengths_A": [4.445, 4.445, 6.388], "face": "(001)", "cells_in_the_ending": 2, "outer_planes_before_relaxing": "Ga, Sb₂ at 1.5 Å", "on_the_relaxed_bare_face": "each element's outermost atom lies at a depth of 0.0 Å for Sb, 0.0 Å for Ga and 1.9 Å for In", "note": "The lattice lengths are the unstrained crystal's, and the bare levels the strained film's.", "hse06_gap_eV": 0.08, "r2scan_rvv10_gap_without_spin_orbit_coupling_eV": 0.06, "spin_orbit_coupling_included": true, "bare_ionisation_energy_eV": 4.17, "bare_electron_affinity_eV": 4.09}, "fit": "4 cells of InGaSb₂(001) on 2 of Ag₃PO₄(100), with [100] along [011], in 71.6 Å² and 192 atoms; the film is strained by −4.8% and −4.8% in the plane and +4.9% along its normal", "values": {"valence_offset_eV": 1.76, "conduction_offset_eV": 0.08, "work_of_separation_J_per_m2": 1.4, "shortest_distance_across_A": 2.02, "interface_dipole_eV": null, "alignment": "between types I and II, as the two conduction edges are nearly level"}, "standard_errors": {"work_of_separation_J_per_m2": 0.1, "valence_offset_eV": 0.28, "conduction_offset_eV": 0.28, "interface_dipole_eV": null, "shortest_distance_across_A": 0.11}, "definitions": {"valence_offset_eV": "The film's valence edge less the substrate's.", "conduction_offset_eV": "The film's conduction edge less the substrate's.", "work_of_separation_J_per_m2": "The energy to part the interface into two relaxed slabs, with the film still strained.", "shortest_distance_across_A": "The shortest distance between an atom of the substrate and one of the film.", "interface_dipole_eV": "How far joining raises the film's levels against the substrate's, from where a common vacuum level puts them.", "standard_errors": "Rough allowances for tied endings, a field in a slab, charge in r²SCAN's bands or a semimetal's gap on the k-mesh. They aren't statistical, and leave out the method's own error."}, "search": ["the learned potential PET-MAD, with D3's dispersion, relaxed 32 placings of 2 pairs of endings in its first search and 32 more in its further one, and has a work of separation of 1.34 J/m² for the reported placing", "Ag₃PO₄(100) is made neutral by a partly filled outer plane, and ends, before relaxing and in 2 cells of its face, in Ag, O₄ at 0.6 Å, Ag₄P₂ at 1.5 Å, O₄ at 2.4 Å", "InGaSb₂(001) is made neutral by a partly filled outer plane, and ends, before relaxing and in 2 cells of its face, in Ga, Sb₂ at 1.5 Å", "InGaSb₂'s indices are on its ordered cell's axes, and its (001) is the (100) face of its parent zincblende"], "other_endings": null, "bonding": "shortest distance across 2.02 Å (Ga–O, the film's atom first); contacts within 1.17 times their covalent radii and 0.7 Å of both atoms' shortest: Ga–O 5.6 per nm² at 2.02–2.09 Å, Ga–P 2.8 per nm² at 2.63–2.65 Å, Sb–Ag 8.4 per nm² at 2.76–3.03 Å", "structure": {"cell_A": [[5.982, 5.982, 0.0], [-5.982, 5.982, 0.0], [0.0, 0.0, 64.0]], "symbols": "Ag O O O O Ag Ag P Ag Ag P O O O O Ag Ag O O O O Ag Ag P Ag Ag P O O O O Ag Ag O O O O Ag Ag P Ag Ag P O O O O Ag Ag O O O O Ag Ag P Ag Ag P O O O O Ag Ag O O O O Ag Ag P Ag Ag P O O O O Ag Ag O O O O Ag Ag P Ag Ag P O O O O Ag Ag O O O O Ag Ag P Ag Ag P O O O O Ag Ag O O O O Ag Ag P Ag Ag P O O O O Ag Ga Sb Sb In In Sb Sb Ga Ga Sb Sb In In Sb Sb Ga Ga Sb Sb In In Sb Sb Ga Ga Sb Sb In In Sb Sb Ga Ga Sb Sb In In Sb Sb Ga Ga Sb Sb In In Sb Sb Ga Ga Sb Sb In In Sb Sb Ga Ga Sb Sb In In Sb Sb Ga", "substrate_atoms": 128, "positions_from_the_learned_potential_A": [[2.97, 5.97, 7.62], [2.2, 4.0, 7.72], [-1.96, 8.13, 7.77], [1.96, 9.79, 7.79], [3.77, 7.93, 7.72], [-0.01, 10.33, 8.71], [0.01, 7.54, 8.7], [-2.92, 8.98, 8.57], [0.11, 4.35, 8.67], [-0.11, 1.56, 8.67], [2.92, 8.94, 8.58], [-2.1, 9.85, 9.6], [2.02, 2.11, 9.35], [-2.01, 3.83, 9.35], [2.1, 8.08, 9.62], [2.99, 5.97, 10.44], [-2.99, 5.97, 10.06], [0.89, 5.08, 10.82], [-0.94, 6.82, 10.81], [-5.04, 5.12, 10.82], [5.09, 6.86, 10.81], [-1.57, 8.96, 11.69], [1.49, 2.96, 11.6], [-5.95, 5.99, 11.71], [-1.59, 3.01, 11.6], [1.47, 8.96, 11.7], [-0.04, 5.95, 11.71], [-0.85, 11.07, 12.61], [0.9, 0.95, 12.59], [-0.91, 5.02, 12.59], [0.84, 6.85, 12.6], [2.99, 5.98, 13.2], [-2.99, 5.98, 13.2], [2.1, 3.88, 13.81], [-2.1, 8.08, 13.81], [-3.88, 3.88, 13.81], [-2.1, 2.1, 13.81], [-0.0, 10.47, 14.7], [0.0, 7.48, 14.7], [2.99, 2.99, 14.7], [-0.0, 4.49, 14.7], [0.0, 1.5, 14.7], [-2.99, 2.99, 14.7], [3.88, 3.88, 15.59], [-3.88, 8.08, 15.59], [-2.1, 3.88, 15.59], [2.1, 8.08, 15.59], [2.99, 5.98, 16.2], [-2.99, 5.98, 16.2], [0.89, 5.09, 16.8], [-0.89, 6.88, 16.8], [-5.09, 5.09, 16.8], [-0.89, 0.89, 16.8], [-1.5, 8.97, 17.69], [1.5, 2.99, 17.69], [0.0, 0.0, 17.69], [-1.5, 2.99, 17.69], [1.5, 8.97, 17.69], [0.0, 5.98, 17.69], [5.09, 5.09, 18.58], [0.89, 0.89, 18.58], [-0.89, 5.09, 18.58], [0.89, 6.88, 18.58], [2.99, 5.98, 19.19], [-2.99, 5.98, 19.19], [2.1, 3.88, 19.79], [-2.1, 8.08, 19.79], [-3.88, 3.88, 19.79], [-2.1, 2.1, 19.79], [-0.0, 10.47, 20.68], [0.0, 7.48, 20.68], [2.99, 2.99, 20.68], [-0.0, 4.49, 20.68], [0.0, 1.5, 20.68], [-2.99, 2.99, 20.68], [3.88, 3.88, 21.58], [-3.88, 8.08, 21.58], [-2.1, 3.88, 21.58], [2.1, 8.08, 21.58], [2.99, 5.98, 22.18], [-2.99, 5.98, 22.18], [0.89, 5.09, 22.78], [-0.89, 6.88, 22.78], [-5.09, 5.09, 22.78], [-0.89, 0.89, 22.78], [-1.5, 8.97, 23.67], [1.5, 2.99, 23.67], [0.0, 0.0, 23.67], [-1.5, 2.99, 23.67], [1.5, 8.97, 23.67], [0.0, 5.98, 23.67], [5.09, 5.09, 24.57], [0.89, 0.89, 24.57], [-0.89, 5.09, 24.57], [0.89, 6.88, 24.57], [2.99, 5.98, 25.17], [-2.99, 5.98, 25.17], [2.2, 3.88, 25.88], [-2.08, 8.03, 25.91], [-3.83, 3.92, 25.89], [3.86, 8.07, 25.9], [-0.06, 10.83, 26.6], [0.11, 7.96, 26.56], [-2.94, 8.96, 26.82], [0.0, 4.84, 26.57], [0.08, 1.98, 26.53], [-2.97, 3.02, 26.82], [-2.03, 9.79, 27.76], [2.09, 2.12, 27.71], [-2.03, 3.87, 27.72], [2.1, 8.15, 27.74], [3.17, 6.02, 28.02], [-2.88, 6.02, 27.99], [1.03, 5.1, 28.54], [-0.74, 6.97, 28.6], [-5.07, 5.08, 28.59], [-0.74, 1.07, 28.61], [-1.53, 8.89, 30.0], [1.63, 3.12, 29.95], [0.06, 0.06, 29.43], [-1.63, 2.85, 29.93], [1.56, 9.08, 30.08], [0.16, 6.03, 29.39], [5.07, 5.21, 30.36], [-5.02, 6.79, 30.48], [-0.7, 5.13, 30.36], [1.04, 6.82, 30.41], [-2.95, 5.41, 30.84], [2.96, 3.0, 56.38], [1.21, 7.23, 56.38], [4.72, 4.75, 56.35], [-3.05, 5.98, 54.51], [-0.04, 8.96, 54.51], [-1.55, 7.48, 52.69], [1.46, 10.45, 52.69], [2.94, 2.98, 51.15], [5.93, 5.97, 51.15], [1.45, 7.47, 49.59], [4.44, 4.47, 49.59], [-3.03, 5.97, 47.8], [-0.04, 8.96, 47.8], [-1.54, 7.47, 46.0], [1.45, 10.46, 46.0], [2.94, 2.98, 44.45], [5.93, 5.97, 44.45], [1.45, 7.47, 42.89], [4.44, 4.47, 42.89], [-3.03, 5.97, 41.1], [-0.04, 8.96, 41.1], [-1.54, 7.47, 39.3], [1.45, 10.46, 39.3], [2.94, 2.98, 37.74], [5.93, 5.97, 37.74], [1.47, 7.4, 36.2], [4.38, 4.56, 36.21], [-3.08, 5.94, 34.36], [-0.22, 8.83, 34.56], [-1.72, 7.64, 32.54], [1.48, 10.11, 32.75], [5.81, 6.0, 32.04], [2.96, 8.99, 56.38], [1.21, 1.24, 56.38], [-1.26, 4.75, 56.35], [2.94, 5.98, 54.51], [-0.04, 2.97, 54.51], [4.43, 7.48, 52.69], [1.46, 4.47, 52.69], [2.94, 8.96, 51.15], [-0.05, 5.97, 51.15], [1.45, 1.48, 49.59], [-1.54, 4.47, 49.59], [2.95, 5.97, 47.8], [-0.04, 2.98, 47.8], [4.44, 7.47, 46.0], [1.45, 4.48, 46.0], [2.94, 8.96, 44.45], [-0.05, 5.97, 44.45], [1.45, 1.48, 42.89], [-1.54, 4.47, 42.89], [2.95, 5.97, 41.1], [-0.04, 2.98, 41.1], [4.44, 7.47, 39.3], [1.45, 4.48, 39.3], [2.94, 8.96, 37.74], [-0.05, 5.97, 37.74], [1.44, 1.47, 36.2], [-1.53, 4.5, 36.2], [2.96, 6.02, 34.26], [-0.02, 3.01, 34.4], [-1.82, 1.93, 32.58], [1.84, 4.06, 32.61], [0.2, 5.97, 32.02]], "relaxed_positions_A": [[2.97, 5.97, 7.62], [2.2, 4.0, 7.72], [-1.96, 8.13, 7.77], [1.96, 9.79, 7.79], [3.77, 7.93, 7.72], [-0.01, 10.33, 8.71], [0.01, 7.54, 8.7], [-2.92, 8.98, 8.57], [0.11, 4.35, 8.67], [-0.11, 1.56, 8.67], [2.92, 8.94, 8.58], [-2.1, 9.85, 9.6], [2.02, 2.11, 9.35], [-2.01, 3.83, 9.35], [2.1, 8.08, 9.62], [2.99, 5.97, 10.44], [-2.99, 5.97, 10.06], [0.89, 5.08, 10.82], [-0.94, 6.82, 10.81], [-5.04, 5.12, 10.82], [5.09, 6.86, 10.81], [-1.57, 8.96, 11.69], [1.49, 2.96, 11.6], [-5.95, 5.99, 11.71], [-1.59, 3.01, 11.6], [1.47, 8.96, 11.7], [-0.04, 5.95, 11.71], [-0.85, 11.07, 12.61], [0.9, 0.95, 12.59], [-0.91, 5.02, 12.59], [0.84, 6.85, 12.6], [2.99, 5.98, 13.2], [-2.99, 5.98, 13.2], [2.1, 3.88, 13.81], [-2.1, 8.08, 13.81], [-3.88, 3.88, 13.81], [-2.1, 2.1, 13.81], [0.0, 10.47, 14.7], [0.0, 7.48, 14.7], [2.99, 2.99, 14.7], [0.0, 4.49, 14.7], [0.0, 1.5, 14.7], [-2.99, 2.99, 14.7], [3.88, 3.88, 15.59], [-3.88, 8.08, 15.59], [-2.1, 3.88, 15.59], [2.1, 8.08, 15.59], [2.99, 5.98, 16.2], [-2.99, 5.98, 16.2], [0.89, 5.09, 16.8], [-0.89, 6.88, 16.8], [-5.09, 5.09, 16.8], [-0.89, 0.89, 16.8], [-1.5, 8.97, 17.69], [1.5, 2.99, 17.69], [0.0, 0.0, 17.69], [-1.5, 2.99, 17.69], [1.5, 8.97, 17.69], [0.0, 5.98, 17.69], [5.09, 5.09, 18.58], [0.89, 0.89, 18.58], [-0.89, 5.09, 18.58], [0.89, 6.88, 18.58], [2.99, 5.98, 19.19], [-2.99, 5.98, 19.19], [2.1, 3.88, 19.79], [-2.1, 8.08, 19.79], [-3.88, 3.88, 19.79], [-2.1, 2.1, 19.79], [0.0, 10.47, 20.68], [0.0, 7.48, 20.68], [2.99, 2.99, 20.68], [0.0, 4.49, 20.68], [0.0, 1.5, 20.68], [-2.99, 2.99, 20.68], [3.88, 3.88, 21.58], [-3.88, 8.08, 21.58], [-2.1, 3.88, 21.58], [2.1, 8.08, 21.58], [2.99, 5.98, 22.18], [-2.99, 5.98, 22.18], [0.89, 5.09, 22.78], [-0.89, 6.88, 22.78], [-5.09, 5.09, 22.78], [-0.89, 0.89, 22.78], [-1.5, 8.97, 23.67], [1.5, 2.99, 23.67], [0.0, 0.0, 23.67], [-1.5, 2.99, 23.67], [1.5, 8.97, 23.67], [0.0, 5.98, 23.67], [5.09, 5.09, 24.57], [0.89, 0.89, 24.57], [-0.89, 5.09, 24.57], [0.89, 6.88, 24.57], [2.99, 5.98, 25.17], [-2.99, 5.98, 25.17], [2.18, 3.9, 25.84], [-2.1, 8.04, 25.87], [-3.83, 3.92, 25.84], [3.85, 8.07, 25.87], [-0.06, 10.72, 26.6], [0.08, 7.84, 26.57], [-2.96, 8.98, 26.78], [-0.03, 4.74, 26.58], [0.07, 1.86, 26.53], [-2.98, 3.02, 26.78], [-2.04, 9.8, 27.71], [2.08, 2.14, 27.68], [-2.05, 3.86, 27.69], [2.07, 8.17, 27.7], [3.14, 6.03, 28.09], [-2.9, 6.02, 28.02], [0.99, 5.14, 28.52], [-0.79, 6.99, 28.63], [-5.07, 5.07, 28.6], [-0.76, 1.03, 28.58], [-1.54, 8.91, 29.99], [1.6, 3.11, 29.89], [0.04, 0.04, 29.43], [-1.59, 2.87, 29.9], [1.59, 9.09, 30.04], [0.13, 6.04, 29.41], [5.06, 5.2, 30.35], [-5.05, 6.79, 30.47], [-0.72, 5.13, 30.37], [1.02, 6.83, 30.42], [-2.96, 5.47, 30.84], [2.97, 2.99, 56.35], [1.22, 7.21, 56.35], [4.73, 4.74, 56.32], [-3.03, 5.96, 54.48], [-0.03, 8.94, 54.48], [-1.54, 7.46, 52.66], [1.47, 10.44, 52.66], [2.95, 2.97, 51.12], [5.94, 5.96, 51.12], [1.46, 7.45, 49.56], [4.45, 4.46, 49.56], [-3.02, 5.96, 47.77], [-0.03, 8.95, 47.77], [-1.53, 7.46, 45.97], [1.46, 10.45, 45.97], [2.95, 2.97, 44.42], [5.94, 5.96, 44.42], [1.46, 7.45, 42.86], [4.45, 4.46, 42.86], [-3.02, 5.96, 41.07], [-0.03, 8.95, 41.07], [-1.53, 7.46, 39.27], [1.46, 10.45, 39.27], [2.95, 2.97, 37.71], [5.94, 5.96, 37.71], [1.5, 7.37, 36.16], [4.39, 4.56, 36.17], [-3.06, 5.92, 34.35], [-0.19, 8.82, 34.55], [-1.76, 7.68, 32.53], [1.5, 10.1, 32.7], [5.8, 6.0, 32.05], [2.97, 8.97, 56.35], [1.22, 1.23, 56.35], [-1.25, 4.74, 56.32], [2.95, 5.96, 54.48], [-0.03, 2.96, 54.48], [4.44, 7.46, 52.66], [1.47, 4.46, 52.66], [2.95, 8.95, 51.12], [-0.04, 5.96, 51.12], [1.46, 1.47, 49.56], [-1.53, 4.46, 49.56], [2.96, 5.96, 47.77], [-0.03, 2.97, 47.77], [4.45, 7.46, 45.97], [1.46, 4.47, 45.97], [2.95, 8.95, 44.42], [-0.04, 5.96, 44.42], [1.46, 1.47, 42.86], [-1.53, 4.46, 42.86], [2.96, 5.96, 41.07], [-0.03, 2.97, 41.07], [4.45, 7.46, 39.27], [1.46, 4.47, 39.27], [2.95, 8.95, 37.71], [-0.04, 5.96, 37.71], [1.44, 1.46, 36.16], [-1.5, 4.48, 36.15], [2.97, 5.98, 34.22], [-0.0, 2.99, 34.34], [-1.86, 1.94, 32.51], [1.86, 4.03, 32.51], [0.18, 5.97, 32.05]], "largest_force_eV_per_A": 0.06}, "notes_on_the_results": {"warnings": ["The slab of Ag₃PO₄ carries a field, by which its levels are put 0.17 eV lower at the interface than in its middle. The values are less sure for that.", "Ag₃PO₄'s bare levels, and so the dipole, are those of its partly filled plane, and may be far from a real surface's. So may the line-up, where the crystals hardly bond.", "InGaSb₂'s bare levels, and so the dipole, are those of its partly filled plane, and may be far from a real surface's. So may the line-up, where the crystals hardly bond.", "Spin–orbit coupling may close or invert InGaSb₂'s gap, so its edges may be out by a few tenths of an eV.", "In r²SCAN's narrower gaps the two crystals' bands overlap, so charge that passes between them may make the offsets too small.", "Alone, the slab of InGaSb₂ has rearranged, moving an atom of Ga by 1.5 Å, much as in the joined cell. Its bare levels are that slab's, and the work is measured against it.", "Another arrangement ties with the reported one, so its values could have come first.", "The comparison with measurements had no search of the whole zone, and took every spin–orbit shift from r²SCAN, so it doesn't test how the edges of InGaSb₂ are found here."], "why_null": "Values of other_endings, bare_ionisation_energy_eV, bare_electron_affinity_eV and interface_dipole_eV that aren't known to be sound are left out."}, "run_times": ["structure search with the learned potential PET-MAD and D3 (192 atoms): 478 s on 16 vCPUs (AMD EPYC).", "r²SCAN+rVV10 potentials and edges of a bulk crystal in our DFT code, 2 runs (4 to 16 atoms): 4 to 12 s each on 16 vCPUs (AMD EPYC, Intel Xeon).", "HSE06 band edges of a bulk crystal in our DFT code, 2 runs (4 to 16 atoms): 6 to 15 s each on 16 vCPUs (AMD EPYC).", "r²SCAN+rVV10 relaxation of a slab in our DFT code, 5 runs (64 to 192 atoms): 146 to 839 s each on 16 vCPUs (Intel Xeon).", "r²SCAN+rVV10 single point of a slab in our DFT code, 2 runs (192 atoms): 365 to 450 s each on 60 vCPUs (Intel Xeon).", "r²SCAN+rVV10 single point of a slab in our DFT code, 3 runs (64 to 128 atoms): 137 to 195 s each on 16 vCPUs (Intel Xeon).", "structure search with the learned potential PET-MAD and D3 (192 atoms): 647 s on 16 vCPUs (Intel Xeon).", "r²SCAN+rVV10 single point of a slab in our DFT code, 3 runs (192 atoms): 283 to 831 s each on 32 vCPUs (AMD EPYC, Intel Xeon).", "r²SCAN+rVV10 single point of a slab in our DFT code, 4 runs (64 to 128 atoms): 175 to 241 s each on 16 vCPUs (AMD EPYC, Intel Xeon).", "potentials and band edges of a bulk crystal in our DFT code, in r²SCAN+rVV10, 2 runs (4 to 16 atoms): 4 to 8 s each on 16 vCPUs (AMD EPYC, Intel Xeon).", "r²SCAN+rVV10 relaxation of a slab in our DFT code, 2 runs (192 atoms): 202 to 460 s each on 32 vCPUs (AMD EPYC, Intel Xeon).", "r²SCAN+rVV10 relaxation of a slab in our DFT code, 2 runs (64 atoms): 116 to 262 s each on 16 vCPUs (AMD EPYC, Intel Xeon).", "energies of bare slabs, with their faces cut and relaxed, in the learned potential PET-MAD with D3, 2 runs (64 atoms): 33 s each on 4 vCPUs (AMD EPYC).", "HSE06 band edges of Ag₃PO₄, at listed points and over the zone, in our DFT code (16 atoms): 20 s on 16 vCPUs (AMD EPYC).", "HSE06 band edges of InGaSb₂, at listed points and over the zone, in our DFT code (4 atoms): 8 s on 16 vCPUs (AMD EPYC).", "HSE06 band edges of InGaSb₂ over the zone, without and with spin–orbit coupling, each started from r²SCAN, in our DFT code (4 atoms): 70 s on 16 vCPUs (Intel Xeon)."]}